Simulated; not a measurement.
{"formula": "Fr2NbSCl5", "space_group": "I4mm", "property": "effective masses", "method": {"name": "r²SCAN+rVV10 without spin–orbit coupling or phonons, as the bare bands' conductivity masses, averaged over each edge's carriers at 300 K", "program": "The DFT code and BoltzTraP2 26.3.1"}, "notes": ["A carrier's mass is the harmonic mean over directions.", "The distance to the next band is the least at one k-point, among the states within 0.1 eV of the edge.", "Spin–orbit coupling on its heavy atoms can change the masses markedly.", "Spin–orbit coupling splits a degenerate valence top, and can make the holes' density-of-states mass lighter.", "Coordinates of k are in the reciprocal axes of the conventional cell.", "The remaining notes are on the crystal's structure and ground state.", "Nearly all the compounds of Fr from which the hull is built are copies of like elements' compounds, so a missing competing phase is likelier than usual.", "The gap of a halide in r²SCAN+rVV10 is typically 25 to 35% too narrow, by our tests."], "caution": "Some of these results are doubtful; see the notes after them.", "values": {"electron_mass_mₑ": 2.6, "electron_masses_by_direction_mₑ": {"in the ab plane": 1.9, "along c": 9.7}, "electron_density_of_states_mass_mₑ": 2.8, "effective_density_of_conduction_states_at_300_K_per_cm3": 1.2e+20, "conduction_bottom_at": "zone-boundary point k = (0, 0, 1)", "distance_to_the_next_conduction_band_eV": 0.68, "hole_mass_mₑ": 3.4, "hole_masses_by_direction_mₑ": {"in the ab plane": 5.3, "along c": 1.9}, "hole_density_of_states_mass_mₑ": 6.3, "effective_density_of_valence_states_at_300_K_per_cm3": 4e+20, "valence_top_at": "Γ", "distance_to_the_next_valence_band_eV": 0.0}, "structure": {"cell": {"a": 7.284, "c": 10.531}, "sites": [["Fr", "4b", 0, 0.5, 0], ["Nb", "2a", 0, 0, 0.2294], ["S", "2a", 0, 0, 0.021], ["Cl", "2a", 0, 0, 0.4767], ["Cl", "8c", 0.2339, 0.2339, 0.2525]], "relaxed_in": "r²SCAN+rVV10", "starting_structure": "a guess, made by putting other elements into another crystal's structure, with its cell estimated from like compounds, by learned potentials and a fit to DFT's volumes"}, "ground_state": {"method": "r²SCAN+rVV10", "program": "dft", "energy_above_hull_meV_per_atom": 0, "magnetic_order": "none"}, "notes_on_the_results": {"notes": ["Two bands meet at the valence top, to within 5 meV."], "on_the_method": {"known_error": "We have no test on bands as narrow as its holes', whose masses depend strongly on the functional, and whose real carriers often hop as small polarons, while in our tests the electrons' masses of 12 semiconductors were 8% off HSE06's."}}, "run_times": {"this_property": ["r²SCAN+rVV10 single point with band energies (9 atoms, 75 k-points, bands at 27 k-points): 60 s on 4 vCPUs (Intel Xeon).", "r²SCAN+rVV10 single point with band energies, 4 runs (9 atoms, 75 k-points): from 20 s (bands at 61 k-points) to 59 s (bands at 320 k-points) on 16 vCPUs, summing to 2.1 min.", "BoltzTraP2, band interpolation and Boltzmann transport (9 atoms, 6 bands, 213 irreducible k-points): 4 s on 4 vCPUs (Intel Xeon).", "Together these used 38 vCPU-minutes."]}}